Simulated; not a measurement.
{"property": "nucleation of a metal on a surface: a small cluster, flat against heaped", "metal": "Ru", "atoms": 3, "substrate": "monolayer WSe₂", "series": ["Ru clusters on monolayer WSe₂, by the number of atoms", "Clusters of 3 atoms on monolayer WSe₂, by the metal", "Clusters of 3 Ru atoms, by the substrate"], "slab": "It's one free-standing layer. Its cell has 48 atoms.", "method": "Plane-wave PAW DFT, with a dipole correction, a 2×2 k-mesh and 0.03 eV of Gaussian smearing, from which the energies are extrapolated to none. r²SCAN+rVV10 (cutoff 450 eV) chose the structures. PBEsol (420 eV) and rev-vdW-DF2 (420 eV) relaxed those again wherever they give a value, with no wider search. Each of these has its own lattice constant. In the DFT code each final energy had a search for lower electronic states with collinear spins, which doesn't try every magnetic order. There is no spin–orbit, zero-point or thermal term, and no vibrations were calculated. The free atom is in each method's lowest state, which needn't be the real atom's.", "search": "The learned potentials PET-MAD-S v1.6.0 and PET-OMat-S v1.0.0 (with D3) and a third one relaxed 370 random, grown and altered starts, and any that split or came within 4.3 Å of its periodic image was dropped. r²SCAN+rVV10 at 450 eV on a 1×1 k-mesh shifted off Γ began to relax 17 of their low structures, and went on with 7, of which 3 had the full settings. A potential also chose some of the relaxations' steps, but every structure here ends on DFT's own forces (at most 0.06 eV/Å, or 0.08 in the other relaxed methods).", "definitions": "A cluster is heaped if an atom sits on top of others, or stands over 1.2 Å above one and clearly further from the slab, so an upright one counts. Any other is called flat, and can be tilted, puckered or even three-dimensional. Either may be a saddle. One under which a bond of the slab has parted counts apart, as reacted. Reactions, alloying and defects weren't searched for. But for their difference, the energies are of the lower of flat and heaped, and a positive binding is a gain.", "known_errors": "This method missed our own marks against measurements. In r²SCAN+rVV10, dimers' binding on metals had a median error of 47% (0.09 eV; always guessing the measured median gives 34%), too strong in 6 of 14, with the right sign in 10 of 11 changes over 0.1 eV. Lone atoms' binding, nearly all on metals, had a median error of 26% (0.53 eV; always guessing the measured median gives 15%), too strong in 21 of 26, with the right sign in 48 of 62 changes over 0.1 eV. Whether the flat cluster of six is the lower gave the observed wetting in 50 of 59 pairs, and wrongly said 'wets' in 9 and 'does not wet' in 0, while guessing that metals alone are wetted gets 50. No nitride, silica or passivated face was among these. A search of twice the effort from another seed, on 25 random pairs of this sort, ended over 0.1 eV lower for 8 of 129 structures and as much higher for 1 (by at most 1.2 eV, or 11% of that one's binding against free atoms). It found 6 forms that the first hadn't, and missed 3. With a denser mesh (and a metal one layer thicker) or a wider sheet, the binding per atom of 12 clusters of four against free atoms moved by at most 0.09 eV (2%). Heaped less flat moved by at most 0.11 eV (10% of its mean size), but for one case whose new search missed the lowest heap, by 2.0 eV.", "doubts": ["Some of these results are doubtful; see the notes after them."], "note": "Its flat form's atoms differ in height by 1.1 Å, so that form isn't a level layer.", "energies_eV": {"heaped less flat, for the whole cluster (positive if flat is lower)": {"r²SCAN+rVV10": -0.21, "PBEsol": -0.6, "rev-vdW-DF2": -0.47}, "binding per atom, against lone adatoms": {"r²SCAN+rVV10": 0.84, "PBEsol": 1.02, "rev-vdW-DF2": 1.06}, "binding of the last atom, against a lone adatom": {"r²SCAN+rVV10": 1.82, "PBEsol": 2.47, "rev-vdW-DF2": 2.4}, "energy per atom over the bulk metal": {"r²SCAN+rVV10": 3.67, "PBEsol": 3.68, "rev-vdW-DF2": 3.58}, "binding per atom, against free atoms": {"r²SCAN+rVV10": 3.0, "PBEsol": 4.09, "rev-vdW-DF2": 3.58}}, "agreement_on_the_sign": {"heaped less flat, for the whole cluster (positive if flat is lower)": "all 3 methods agree", "binding per atom, against lone adatoms": "all 3 methods agree"}, "structures_in_r²SCAN+rVV10": {"surface_cell_ang": [[13.2, 0.0], [6.6, 11.43]], "flat": {"shape": "planar", "raised_atoms": 0, "distances_between_neighbours_ang": [2.22, 2.53, 2.62], "each_atom's_nearest_in_the_slab_ang": ["Se 2.46", "Se 2.29, Se 2.36, Se 2.45", "Se 2.62"], "heights_over_the_clean_slab's_highest_atom_but_H_ang": [2.4, 1.27, 2.28], "largest_move_of_a_slab_atom_but_H_ang": 0.15, "bader_charge_e": 0.31, "atoms'_Hirshfeld_moments_muB": [1.7, 0.2, 1.8], "moment_of_the_cell_muB": 4.0, "highest_filled_and_lowest_empty_level_on_the_mesh_from_the_vacuum_eV": [-4.31, -3.7], "binding_within_the_cluster_lifted_off_and_frozen_eV": 6.23, "binding_of_that_frozen_cluster_to_the_slab_eV": 2.56, "distance_to_its_periodic_image_ang": 11.2, "atoms_from_its_middle_ang": ["Ru -1.32 0.05 0.41", "Ru 0.70 -1.18 -0.71", "Ru 0.61 1.13 0.30"], "nearest_slab_atoms_ang": ["Se -1.00 -0.34 -1.99", "Se 2.56 -0.36 -1.92", "Se 0.77 -3.31 -1.93", "Se 0.77 2.46 -1.95", "W 0.81 -1.34 -3.61"]}, "heaped": {"shape": "planar", "raised_atoms": 1, "distances_between_neighbours_ang": [2.32, 2.32, 2.61], "each_atom's_nearest_in_the_slab_ang": ["Se 2.32, Se 2.39, Se 2.59", "Se 3.66", "Se 2.32, Se 2.39, Se 2.59"], "heights_over_the_clean_slab's_highest_atom_but_H_ang": [1.4, 3.31, 1.4], "largest_move_of_a_slab_atom_but_H_ang": 0.21, "bader_charge_e": 0.25, "atoms'_Hirshfeld_moments_muB": [0.0, 2.0, 0.0], "moment_of_the_cell_muB": 2.0, "highest_filled_and_lowest_empty_level_on_the_mesh_from_the_vacuum_eV": [-4.39, -4.0], "binding_within_the_cluster_lifted_off_and_frozen_eV": 6.41, "binding_of_that_frozen_cluster_to_the_slab_eV": 2.59, "distance_to_its_periodic_image_ang": 10.6, "atoms_from_its_middle_ang": ["Ru -0.70 1.11 -0.64", "Ru 0.09 0.05 1.27", "Ru 0.61 -1.16 -0.64"], "nearest_slab_atoms_ang": ["Se -1.08 -0.62 -2.13", "Se 0.81 2.38 -1.97", "Se 2.47 -0.49 -1.97", "Se -2.57 2.33 -1.95", "Se 0.73 -3.39 -1.95", "W -0.89 1.39 -3.69", "W 0.76 -1.47 -3.69"]}}, "lone_adatom": {"binding_against_the_free_atom_eV": {"r²SCAN+rVV10": 2.16, "PBEsol": 3.07, "rev-vdW-DF2": 2.52}, "in_r²SCAN+rVV10": {"each_atom's_nearest_in_the_slab_ang": ["Se 2.36, Se 2.36, Se 2.36"], "heights_over_the_clean_slab's_highest_atom_but_H_ang": [1.22], "largest_move_of_a_slab_atom_but_H_ang": 0.2, "bader_charge_e": 0.2, "atoms'_Hirshfeld_moments_muB": [1.4], "moment_of_the_cell_muB": 2.0, "highest_filled_and_lowest_empty_level_on_the_mesh_from_the_vacuum_eV": [-4.66, -3.79]}}, "free_atom's_unpaired_electrons": {"r²SCAN+rVV10": 4.0, "PBEsol": 4.0, "rev-vdW-DF2": 4.0, "HSE06+D3(BJ)": 4.0}, "bulk_metal_cohesive_energy_eV": {"r²SCAN+rVV10": 6.67, "PBEsol": 7.77, "rev-vdW-DF2": 7.16}, "clean_slab_in_r²SCAN+rVV10": {"band_edges_from_the_vacuum_on_a_3x3_mesh_through_Gamma_eV": [-5.35, -3.64]}, "other_runs": "Those of the lone adatom, the clean slab and the other references are in this pair's record of two atoms, and each smaller cluster's in its own.", "notes_on_the_results": {"doubts": ["With 2 Ru a reacted structure lies lower in r²SCAN+rVV10, so the intact ones that the energies use are only metastable."]}, "run_times": ["relaxations with a learned potential, and not DFT, 4 runs (51 atoms): 1 to 9 s each on one shared H100.", "search for a cluster's structures on the learned potential PET-MAD-S v1.6.0 (51 atoms): 243 s on 8 vCPUs (AMD EPYC).", "search for a cluster's structures on the learned potential PET-OMat-S v1.0.0 (51 atoms): 200 s on 8 vCPUs (AMD EPYC).", "r²SCAN+rVV10 points of a first look at a cluster, in the DFT code, 10 runs (51 atoms): 235 to 393 s each on 8 vCPUs (AMD EPYC).", "r²SCAN+rVV10 points of a first look at a cluster (first steps chosen on PET-MAD-S v1.6.0, corrected to them), in the DFT code, 4 runs (51 atoms): 267 to 482 s each on 8 vCPUs (AMD EPYC, Intel Xeon).", "r²SCAN+rVV10 points of a first look at a cluster (first steps chosen on PET-OMat-S v1.0.0, corrected to them), in the DFT code, 3 runs (51 atoms): 257 to 554 s each on 8 vCPUs (AMD EPYC).", "r²SCAN+rVV10 points that relax a cluster (first steps chosen on PET-MAD-S v1.6.0, corrected to them), in the DFT code, 3 runs (51 atoms): 174 to 209 s each on 8 vCPUs (AMD EPYC).", "r²SCAN+rVV10 points that relax a cluster (first steps chosen on PET-OMat-S v1.0.0, corrected to them), in the DFT code, 2 runs (51 atoms): 190 to 473 s each on 8 vCPUs (AMD EPYC).", "r²SCAN+rVV10 points that relax a cluster, in the DFT code, 2 runs (51 atoms): 123 to 140 s each on 8 vCPUs (AMD EPYC).", "r²SCAN+rVV10 points that relax a cluster, with the search for lower states (first steps chosen on PET-MAD-S v1.6.0, corrected to them), in the DFT code, 2 runs (51 atoms): 327 to 348 s each on 16 vCPUs (AMD EPYC).", "r²SCAN+rVV10 points that relax a cluster, with the search for lower states, in the DFT code (51 atoms): 782 s on 16 vCPUs (AMD EPYC).", "PBEsol points that relax a cluster, with the search for lower states (first steps chosen on PET-MAD-S v1.6.0, corrected to them), in the DFT code, 2 runs (51 atoms): 149 to 207 s each on 16 vCPUs (AMD EPYC).", "rev-vdW-DF2 points that relax a cluster, with the search for lower states (first steps chosen on PET-MAD-S v1.6.0, corrected to them), in the DFT code, 2 runs (51 atoms): 335 to 352 s each on 16 vCPUs (AMD EPYC).", "r²SCAN+rVV10 single points of a cluster lifted off its slab, with the search for lower states, in the DFT code, 2 runs (3 atoms): 195 to 273 s each on 8 vCPUs (AMD EPYC)."]}